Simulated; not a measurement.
{"formula": "AgCrF7", "space_group": "Pnma", "property": "surface energy and band edges", "of": {"face": "(1 0 1)", "termination": "F, with F at 0.71 Å and Ag at 0.84 Å beneath it as cut"}, "method": {"name": "r²SCAN on a slab, with HSE06 for the band edges that are marked so", "program": "dft"}, "notes": ["The cut isn't flat, but goes round some atoms.", "The cut breaks 6.9 Ag–F (2.02 to 2.44 Å) bonds per nm², for the two new faces together.", "The slab is bare and stoichiometric. A learned potential (PET-OMat) chose its cut and starting positions, from which r²SCAN relaxed it, with its middle held.", "The remaining notes are on the crystal's structure and ground state.", "r²SCAN can choose the wrong magnetic order, or give one to a crystal that really has none."], "caution": "Some of these results are doubtful; see the notes after them.", "values": {"surface_energy_J_per_m2": null, "ionisation_energy_eV": null, "electron_affinity_eV": null}, "structure": {"cell": {"a": 7.7, "b": 6.898, "c": 9.876}, "sites": [["Ag", "4c", 0.1489, 0.25, 0.2419], ["Cr", "4c", 0.3062, 0.25, 0.5624], ["F", "4c", 0.1066, 0.25, 0.6357], ["F", "4c", 0.4019, 0.25, 0.1865], ["F", "4c", 0.5144, 0.25, 0.4898], ["F", "8d", 0.1199, 0.5667, 0.1784], ["F", "8d", 0.2418, 0.0711, 0.4425]], "relaxed_in": "r²SCAN", "starting_structure": "a guess, made by putting other elements into another crystal's structure, and relaxing or resizing it with learned potentials", "slab": {"atoms": 108, "thickness_A": 18.2, "surface_cell": {"a": 6.9, "b": 12.52, "gamma": 90.0}}}, "ground_state": {"method": "r²SCAN", "program": "dft", "energy_above_hull_meV_per_atom": 10, "magnetic_order": "antiferromagnetic"}, "notes_on_the_results": {"notes": ["The slab, or the cell that it's set against, may not have kept the crystal's state of spins and orbitals, since the slab has under a quarter of that cell's gap. So its figures are unreliable, and none is given as a value.", "The remaining notes are on the crystal's structure and ground state.", "Without a U, the gap in r²SCAN of a compound with moments on an open d shell can be several times too narrow."], "on_the_method": {"known_error": "None applies, since it gives no value."}}, "run_times": {"this_property": ["The learned potential PET-OMat, first guess at the structure, which DFT may not use (36 atoms): 11 s on 4 vCPUs (AMD EPYC).", "The learned potential PET-OMat, screening and relaxations of candidate slabs, 4 runs: from 2.5 min (at most 96 atoms, 1 face) to 16 min (at most 200 atoms, 8 faces) on 16 vCPUs, summing to 29 min.", "r²SCAN relaxation in a fixed cell, 12 runs (spin-polarised, cell with vacuum): from 2.7 min (72 atoms, 9 k-points, 10 steps) to 62 min (108 atoms, 18 k-points, 12 steps) on 16 vCPUs, summing to 2.6 h.", "r²SCAN single point, 19 runs (spin-polarised): from 32 s (36 atoms, 60 k-points) to 15 min (108 atoms, 20 k-points, cell with vacuum) on 16 vCPUs, summing to 82 min.", "r²SCAN single point with band energies, 7 runs (spin-polarised): from 15 s (36 atoms, 3×3×3 k-mesh, bands at 1 k-point) to 17 min (108 atoms, 20 k-points, bands at 16 k-points, cell with vacuum) on 16 vCPUs, summing to 57 min.", "HSE06 single point with band energies (36 atoms, 3×3×3 k-mesh, bands at 4 k-points, spin-polarised): 75 s on 32 vCPUs (AMD EPYC).", "HSE06 single point (72 atoms, 9 k-points, spin-polarised, cell with vacuum): 23 min on 32 vCPUs (Intel Xeon).", "HSE06 single point, 4 runs (72 atoms, spin-polarised, cell with vacuum): from 12 min to 32 min (both of those: 6 k-points) on 16 vCPUs, summing to 90 min.", "Together these used 124 vCPU-hours.", "These runs were for 5 cuts of its faces together."]}}